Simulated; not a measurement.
{"material": "Fm-3m Ag(100) on Cmcm DyCl₃(010)", "family": "metals on semiconductors and insulators", "design": {"substrate": "DyCl3", "film": "Ag", "fit": 1}, "method": "One abrupt interface between two stoichiometric slabs in vacuum, at 0 K, with the film strained to the substrate. Indices are on the axes of each space group's standard setting. Each crystal was relaxed beforehand in r²SCAN+rVV10 in VASP. The learned potential PET-MAD ranked its faces and endings, and with D3 chose the arrangement, and but for magnetic metals and some other magnets set the film's thinning and inner displacements and each slab's far face, which DFT holds as they are. r²SCAN+rVV10 in our DFT code (PAW, 480 eV, dipole correction) relaxed up to 6 Å on each side of the interface, and the same atoms of each slab alone, for up to three pairs of endings. The values are those of the pair with the highest work of separation less the cost of its two cuts, which is the potential's less what the bare slabs gain in DFT. Band edges are those of the unstrained bulk crystals in HSE06, plus any spin–orbit shift from r²SCAN in VASP, lined up by the atoms' potentials in each slab's middle, and followed to the interface along any field there.", "check_against_measurements": {"summary": "The barriers were compared with published measurements on 249 pairs, whatever face was measured and with a pair's two barriers related by its measured gap, and were 0.45 eV off for electrons and 0.53 for holes (root mean square), with the largest misses on wide gaps. Their differences between two substrates under one metal beat predicting none, though for electrons only narrowly without the gaps of over 5 eV, but those between two metals on one substrate didn't: they were 0.44 eV off against 0.38, though 70% of those measured at 0.2 eV or more had the right sign. The works were compared with those of 62 pairs, mostly from liquid drops on ceramics or glass and then raised by 28% (the median by which the solid metals' calculated surface energies exceed their liquids' measured surface tensions), and were 0.76 J/m² too high on average, most of all on nitrides, SiC and diamond, and their differences were worse than predicting none (1.04 against 0.54 J/m²). The dipole is unchecked. Where two metals' barriers were calculated to differ by 0.65 eV or more, the measured difference was typically a third of that, so a ranking of metals is the calculation's, and may not hold in real contacts. The 25 electron barriers that were calculated at 0.6 eV or less, with 1.5 eV or more for holes, were 0.5 eV too low on average. About a fifth of the library was added after this comparison: most of its magnets, ordered alloys and semimetals, every crystal of over 24 atoms, and those with Pr, Nd or a noble gas. Eleven electron barriers with those metals, seven of them Cr's, were then 0.77 eV off, or 0.43 without Cr on BN, which was 2.2 eV too low. Three more were stopped unfinished.", "properties": {"electron barrier": {"bar": "missed, with an error in a change of substrate of 0.63 eV, against a bar of 0.40 and 1.31 for predicting no change", "least_change_taken_as_resolved": "0.65 eV"}, "hole barrier": {"bar": "missed, with an error in a change of substrate of 0.80 eV, against a bar of 0.40 and 1.71 for predicting no change", "least_change_taken_as_resolved": "0.8 eV"}}, "failed": {"a barrier's change between two metals on one substrate": "an error of 0.44 eV, against a bar of 0.40 and 0.38 for predicting no change", "work of separation": "an error in a change of 1.04 J/m², against a bar of 0.45 and 0.54 for predicting no change"}}, "known_limit": "Against measurements of liquid metals on crystals with a gap, this method's works of separation did worse than predicting no change. They are those of ideal, clean faces, and can be many times the measured ones, above all on diamond, SiC and nitrides. Where our DFT code holds a lanthanide's 4f shell in the core, it uses pslibrary's PAW files with an added f projector. That projector was set by agreement with VASP, so a repeat in VASP isn't wholly independent.", "warnings": ["The 4f electrons of Dy are held in the core, as for a trivalent atom, by pslibrary's PAW files with an added f projector that was set by agreement with VASP.", "Nothing tests how far the two crystals would react in time, or whether this interface could be grown. Other faces, endings or oxygen contents can give very different values."], "caution": "Some of these results are doubtful; see the notes after them.", "substrate": {"formula": "DyCl3", "space_group": "Cmcm", "lattice_lengths_A": [3.777, 11.799, 8.463], "face": "(010)", "cells_in_the_ending": 1, "outer_planes_before_relaxing": "Cl, Cl₂ at 0.7 Å, Dy₂ at 1.9 Å", "on_the_relaxed_bare_face": "each element's outermost atom lies at a depth of 0.0 Å for Cl and 1.8 Å for Dy", "hse06_gap_eV": 4.78, "r2scan_rvv10_gap_without_spin_orbit_coupling_eV": 3.98, "spin_orbit_coupling_included": true, "bare_ionisation_energy_eV": 8.35, "bare_electron_affinity_eV": 3.57}, "film": {"formula": "Ag", "space_group": "Fm-3m", "lattice_lengths_A": [4.083, 4.083, 4.083], "face": "(100)", "cells_in_the_ending": 1, "outer_planes_before_relaxing": "Ag, Ag at 2.0 Å", "note": "The lattice lengths are the unstrained crystal's, and the bare levels the strained film's.", "bare_work_function_eV": 4.34}, "fit": "12 cells of Ag(100) on 3 of DyCl₃(010), with [011] along [001], in 95.9 Å² and 168 atoms; the film is strained by −1.9% and −2.3% in the plane and +2.9% along its normal", "values": {"electron_barrier_eV": 0.31, "hole_barrier_eV": 4.48, "work_of_separation_J_per_m2": 0.32, "shortest_distance_across_A": 2.84, "interface_dipole_eV": 0.46}, "standard_errors": {"electron_barrier_eV": 0.2, "hole_barrier_eV": 0.2, "interface_dipole_eV": 0.2}, "definitions": {"electron_barrier_eV": "The substrate's conduction edge less the Fermi level.", "hole_barrier_eV": "The Fermi level less the substrate's valence edge.", "work_of_separation_J_per_m2": "The energy to part the interface into two relaxed slabs, with the film still strained.", "shortest_distance_across_A": "The shortest distance between an atom of the substrate and one of the film.", "interface_dipole_eV": "How far joining raises the film's levels against the substrate's, from where a common vacuum level puts them.", "standard_errors": "Rough allowances for tied endings, a field in a slab, charge in r²SCAN's bands or a semimetal's gap on the k-mesh. They aren't statistical, and leave out the method's own error."}, "search": ["the learned potential PET-MAD, with D3's dispersion, relaxed 32 placings, and has a work of separation of 0.38 J/m² for this one", "DyCl₃ ends, before relaxing and in one cell of its face, in Cl, Cl₂ at 0.7 Å, Dy₂ at 1.9 Å", "the potential has no spin, and was given Y in place of Dy"], "other_endings": [], "bonding": "shortest distance across 2.84 Å (Ag–Cl, the film's atom first); contacts within 1.17 times their covalent radii and 0.7 Å of both atoms' shortest: Ag–Cl 2.1 per nm² at 2.84–2.87 Å", "structure": {"cell_A": [[0.0, 8.463, 0.0], [-11.331, 0.0, 0.0], [0.0, 0.0, 48.0]], "symbols": "Cl Cl Cl Dy Dy Cl Cl Cl Cl Cl Cl Dy Dy Cl Cl Cl Cl Cl Cl Dy Dy Cl Cl Cl Cl Cl Cl Dy Dy Cl Cl Cl Cl Cl Cl Dy Dy Cl Cl Cl Cl Cl Cl Dy Dy Cl Cl Cl Cl Cl Cl Dy Dy Cl Cl Cl Cl Cl Cl Dy Dy Cl Cl Cl Cl Cl Cl Dy Dy Cl Cl Cl Cl Cl Cl Dy Dy Cl Cl Cl Cl Cl Cl Dy Dy Cl Cl Cl Cl Cl Cl Dy Dy Cl Cl Cl Ag Ag Ag Ag Ag Ag Ag Ag Ag Ag Ag Ag Ag Ag Ag Ag Ag Ag Ag Ag Ag Ag Ag Ag Ag Ag Ag Ag Ag Ag Ag Ag Ag Ag Ag Ag Ag Ag Ag Ag Ag Ag Ag Ag Ag Ag Ag Ag Ag Ag Ag Ag Ag Ag Ag Ag Ag Ag Ag Ag Ag Ag Ag Ag Ag Ag Ag Ag Ag Ag Ag Ag", "substrate_atoms": 96, "positions_from_the_learned_potential_A": [[-5.67, 2.12, 6.71], [-3.78, 7.88, 7.44], [-3.78, 4.81, 7.44], [-7.55, 2.12, 8.55], [-5.67, 6.35, 8.77], [-5.66, 0.56, 9.86], [-5.66, 3.67, 9.86], [-3.78, 6.35, 10.62], [-7.55, 2.12, 12.63], [-5.67, 7.9, 13.35], [-5.67, 4.8, 13.35], [-5.67, 2.12, 14.48], [-7.55, 6.35, 14.64], [-7.55, 0.56, 15.77], [-7.55, 3.67, 15.77], [-5.67, 6.35, 16.5], [-5.67, 2.12, 18.53], [-3.78, 7.9, 19.25], [-3.78, 4.8, 19.25], [-7.55, 2.12, 20.38], [-5.67, 6.35, 20.54], [-5.67, 0.56, 21.67], [-5.67, 3.67, 21.67], [-3.78, 6.35, 22.4], [-7.55, 2.11, 24.41], [-5.67, 7.91, 25.1], [-5.68, 4.78, 25.1], [-5.66, 2.12, 26.24], [-7.56, 6.34, 26.34], [-7.55, 0.56, 27.57], [-7.55, 3.66, 27.58], [-5.65, 6.35, 28.2], [-1.89, 2.12, 6.71], [-11.33, 7.88, 7.44], [-0.0, 4.81, 7.44], [-3.78, 2.12, 8.55], [-1.89, 6.35, 8.77], [-1.89, 0.56, 9.86], [-1.89, 3.67, 9.86], [-0.0, 6.35, 10.62], [-3.78, 2.12, 12.63], [-1.89, 7.9, 13.35], [-1.89, 4.8, 13.35], [-1.89, 2.12, 14.48], [-3.78, 6.35, 14.64], [-3.78, 0.56, 15.77], [-3.78, 3.67, 15.77], [-1.89, 6.35, 16.5], [-1.89, 2.12, 18.53], [-0.0, 7.9, 19.25], [-0.0, 4.8, 19.25], [-3.78, 2.12, 20.38], [-1.89, 6.35, 20.54], [-1.89, 0.56, 21.67], [-1.89, 3.67, 21.67], [-0.0, 6.35, 22.4], [-3.77, 2.11, 24.41], [-1.88, 7.91, 25.1], [-1.88, 4.78, 25.1], [-1.88, 2.11, 26.24], [-3.78, 6.34, 26.31], [-3.77, 0.56, 27.56], [-3.77, 3.67, 27.56], [-1.89, 6.34, 28.19], [-9.44, 2.12, 6.71], [-7.55, 7.88, 7.44], [-7.55, 4.81, 7.44], [-0.0, 2.12, 8.55], [-9.44, 6.35, 8.77], [-9.44, 0.56, 9.86], [-9.44, 3.67, 9.86], [-7.55, 6.35, 10.62], [-11.33, 2.12, 12.63], [-9.44, 7.9, 13.35], [-9.44, 4.8, 13.35], [-9.44, 2.12, 14.48], [-11.33, 6.35, 14.64], [0.0, 0.56, 15.77], [0.0, 3.67, 15.77], [-9.44, 6.35, 16.5], [-9.44, 2.12, 18.53], [-7.55, 7.9, 19.25], [-7.55, 4.8, 19.25], [-11.33, 2.12, 20.38], [-9.44, 6.35, 20.54], [-9.44, 0.56, 21.67], [-9.44, 3.67, 21.67], [-7.55, 6.35, 22.4], [-11.32, 2.11, 24.41], [-9.44, 7.91, 25.11], [-9.44, 4.78, 25.11], [-9.44, 2.11, 26.24], [-11.33, 6.34, 26.33], [-11.32, 0.56, 27.57], [-11.32, 3.67, 27.57], [-9.44, 6.35, 28.22], [-9.31, 4.85, 41.29], [-10.72, 3.44, 39.22], [-9.3, 4.86, 37.12], [-10.72, 3.44, 35.02], [-9.3, 4.84, 32.92], [-10.74, 3.44, 30.82], [-6.47, 4.85, 41.29], [-7.89, 3.44, 39.22], [-6.47, 4.86, 37.12], [-7.89, 3.44, 35.02], [-6.47, 4.84, 32.92], [-7.9, 3.45, 30.82], [-3.64, 4.85, 41.29], [-5.06, 3.44, 39.22], [-3.64, 4.86, 37.12], [-5.05, 3.45, 35.02], [-3.64, 4.85, 32.92], [-5.07, 3.44, 30.83], [-0.81, 4.85, 41.29], [-2.22, 3.44, 39.22], [-0.8, 4.86, 37.12], [-2.22, 3.44, 35.02], [-0.8, 4.84, 32.92], [-2.24, 3.44, 30.84], [-9.31, 7.67, 41.29], [-10.72, 6.26, 39.22], [-9.3, 7.68, 37.12], [-10.72, 6.27, 35.02], [-9.3, 7.69, 32.92], [-10.72, 6.26, 30.9], [-6.47, 7.67, 41.29], [-7.89, 6.26, 39.22], [-6.47, 7.68, 37.12], [-7.89, 6.26, 35.02], [-6.47, 7.69, 32.92], [-7.88, 6.27, 30.9], [-3.64, 7.67, 41.29], [-5.06, 6.26, 39.22], [-3.64, 7.68, 37.12], [-5.06, 6.27, 35.02], [-3.64, 7.68, 32.93], [-5.04, 6.26, 30.9], [-0.81, 7.67, 41.29], [-2.22, 6.26, 39.22], [-0.8, 7.68, 37.12], [-2.22, 6.26, 35.02], [-0.8, 7.68, 32.92], [-2.22, 6.27, 30.91], [-9.31, 2.03, 41.29], [-10.72, 0.62, 39.22], [-9.3, 2.03, 37.12], [-10.72, 0.63, 35.02], [-9.31, 2.03, 32.89], [-10.72, 0.63, 30.82], [-6.47, 2.03, 41.29], [-7.89, 0.62, 39.22], [-6.47, 2.03, 37.12], [-7.89, 0.63, 35.02], [-6.48, 2.03, 32.9], [-7.89, 0.63, 30.81], [-3.64, 2.03, 41.29], [-5.06, 0.62, 39.22], [-3.64, 2.03, 37.12], [-5.06, 0.63, 35.02], [-3.64, 2.04, 32.92], [-5.05, 0.63, 30.84], [-0.81, 2.03, 41.29], [-2.22, 0.62, 39.22], [-0.8, 2.03, 37.12], [-2.22, 0.62, 35.02], [-0.81, 2.03, 32.91], [-2.23, 0.63, 30.84]], "relaxed_positions_A": [[-5.67, 2.12, 6.71], [-3.78, 7.88, 7.44], [-3.78, 4.81, 7.44], [-7.55, 2.12, 8.55], [-5.67, 6.35, 8.77], [-5.66, 0.56, 9.86], [-5.66, 3.67, 9.86], [-3.78, 6.35, 10.62], [-7.55, 2.12, 12.63], [-5.67, 7.9, 13.35], [-5.67, 4.8, 13.35], [-5.67, 2.12, 14.48], [-7.55, 6.35, 14.64], [-7.55, 0.56, 15.77], [-7.55, 3.67, 15.77], [-5.67, 6.35, 16.5], [-5.67, 2.12, 18.53], [-3.78, 7.9, 19.25], [-3.78, 4.8, 19.25], [-7.55, 2.12, 20.38], [-5.67, 6.35, 20.54], [-5.67, 0.56, 21.67], [-5.67, 3.67, 21.67], [-3.78, 6.35, 22.4], [-7.55, 2.11, 24.37], [-5.67, 7.92, 25.06], [-5.67, 4.77, 25.06], [-5.66, 2.11, 26.23], [-7.55, 6.35, 26.31], [-7.55, 0.56, 27.52], [-7.55, 3.67, 27.52], [-5.65, 6.35, 28.15], [-1.89, 2.12, 6.71], [-11.33, 7.88, 7.44], [-0.0, 4.81, 7.44], [-3.78, 2.12, 8.55], [-1.89, 6.35, 8.77], [-1.89, 0.56, 9.86], [-1.89, 3.67, 9.86], [-0.0, 6.35, 10.62], [-3.78, 2.12, 12.63], [-1.89, 7.9, 13.35], [-1.89, 4.8, 13.35], [-1.89, 2.12, 14.48], [-3.78, 6.35, 14.64], [-3.78, 0.56, 15.77], [-3.78, 3.67, 15.77], [-1.89, 6.35, 16.5], [-1.89, 2.12, 18.53], [0.0, 7.9, 19.25], [0.0, 4.8, 19.25], [-3.78, 2.12, 20.38], [-1.89, 6.35, 20.54], [-1.89, 0.56, 21.67], [-1.89, 3.67, 21.67], [0.0, 6.35, 22.4], [-3.78, 2.11, 24.37], [-1.88, 7.92, 25.06], [-1.88, 4.77, 25.06], [-1.89, 2.11, 26.23], [-3.78, 6.35, 26.29], [-3.78, 0.56, 27.51], [-3.77, 3.67, 27.51], [-1.89, 6.35, 28.14], [-9.44, 2.12, 6.71], [-7.55, 7.88, 7.44], [-7.55, 4.81, 7.44], [-0.0, 2.12, 8.55], [-9.44, 6.35, 8.77], [-9.44, 0.56, 9.86], [-9.44, 3.67, 9.86], [-7.55, 6.35, 10.62], [-11.33, 2.12, 12.63], [-9.44, 7.9, 13.35], [-9.44, 4.8, 13.35], [-9.44, 2.12, 14.48], [-11.33, 6.35, 14.64], [0.0, 0.56, 15.77], [0.0, 3.67, 15.77], [-9.44, 6.35, 16.5], [-9.44, 2.12, 18.53], [-7.55, 7.9, 19.25], [-7.55, 4.8, 19.25], [-11.33, 2.12, 20.38], [-9.44, 6.35, 20.54], [-9.44, 0.56, 21.67], [-9.44, 3.67, 21.67], [-7.55, 6.35, 22.4], [-11.33, 2.11, 24.37], [-9.44, 7.92, 25.07], [-9.44, 4.78, 25.07], [-9.44, 2.11, 26.23], [-11.33, 6.35, 26.31], [-11.33, 0.56, 27.52], [-11.33, 3.67, 27.52], [-9.44, 6.35, 28.16], [-9.31, 4.85, 41.33], [-10.72, 3.44, 39.26], [-9.3, 4.86, 37.15], [-10.72, 3.44, 35.06], [-9.3, 4.84, 32.97], [-10.72, 3.44, 30.89], [-6.48, 4.85, 41.33], [-7.89, 3.44, 39.26], [-6.47, 4.86, 37.15], [-7.89, 3.44, 35.06], [-6.47, 4.85, 32.97], [-7.89, 3.44, 30.89], [-3.64, 4.85, 41.33], [-5.06, 3.44, 39.26], [-3.64, 4.86, 37.15], [-5.06, 3.44, 35.07], [-3.64, 4.85, 32.97], [-5.06, 3.44, 30.9], [-0.81, 4.85, 41.33], [-2.23, 3.44, 39.26], [-0.81, 4.86, 37.15], [-2.22, 3.44, 35.07], [-0.81, 4.85, 32.97], [-2.23, 3.44, 30.9], [-9.31, 7.67, 41.33], [-10.72, 6.26, 39.26], [-9.3, 7.68, 37.15], [-10.72, 6.27, 35.07], [-9.3, 7.69, 32.97], [-10.72, 6.27, 30.96], [-6.48, 7.67, 41.33], [-7.89, 6.26, 39.26], [-6.47, 7.68, 37.15], [-7.89, 6.27, 35.07], [-6.47, 7.69, 32.98], [-7.88, 6.27, 30.96], [-3.64, 7.67, 41.33], [-5.06, 6.26, 39.26], [-3.64, 7.68, 37.15], [-5.06, 6.27, 35.07], [-3.64, 7.68, 32.97], [-5.05, 6.26, 30.96], [-0.81, 7.67, 41.33], [-2.23, 6.26, 39.26], [-0.81, 7.68, 37.15], [-2.22, 6.27, 35.07], [-0.8, 7.68, 32.97], [-2.22, 6.26, 30.96], [-9.31, 2.03, 41.33], [-10.72, 0.62, 39.26], [-9.3, 2.03, 37.15], [-10.72, 0.63, 35.06], [-9.31, 2.04, 32.95], [-10.72, 0.63, 30.89], [-6.48, 2.03, 41.33], [-7.89, 0.62, 39.26], [-6.47, 2.03, 37.15], [-7.89, 0.63, 35.06], [-6.47, 2.04, 32.96], [-7.89, 0.63, 30.89], [-3.64, 2.03, 41.33], [-5.06, 0.62, 39.26], [-3.64, 2.03, 37.15], [-5.06, 0.63, 35.07], [-3.64, 2.03, 32.97], [-5.05, 0.63, 30.9], [-0.81, 2.03, 41.33], [-2.23, 0.62, 39.26], [-0.81, 2.03, 37.15], [-2.22, 0.62, 35.07], [-0.81, 2.03, 32.96], [-2.22, 0.63, 30.9]], "largest_force_eV_per_A": 0.013}, "notes_on_the_results": {"warnings": ["The Fermi level has reached r²SCAN's own conduction band, whose carriers hold it back, so the barriers are less sure. The edges are read just behind the relaxed atoms."]}, "run_times": ["structure search with the learned potential PET-MAD and D3 (168 atoms): 178 s on 16 vCPUs (Intel Xeon).", "r²SCAN+rVV10 potentials and edges of a bulk crystal in our DFT code (8 atoms): 7 s on 16 vCPUs (AMD EPYC).", "HSE06 band edges of a bulk crystal in our DFT code (8 atoms): 21 s on 16 vCPUs (AMD EPYC).", "r²SCAN+rVV10 relaxation of a slab in our DFT code, 3 runs (72 to 168 atoms): 24 to 402 s each on 16 vCPUs (AMD EPYC, Intel Xeon).", "r²SCAN+rVV10 single point of a slab in our DFT code (168 atoms): 369 s on 60 vCPUs (Intel Xeon).", "r²SCAN+rVV10 single point of a slab in our DFT code, 2 runs (72 to 96 atoms): 69 to 224 s each on 16 vCPUs (AMD EPYC, Intel Xeon)."]}